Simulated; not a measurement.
{"formula": "Ca2ScPt7Ge3", "space_group": "I-4m2", "property": "orbital make-up of the electronic states", "method": {"name": "r²SCAN, with Löwdin's projections of the states", "program": "our DFT code", "known_error": "In our tests on 61 crystals, our DFT code and VASP agreed within 0.05 eV on a centre and 1 point on a share nine times in ten, but another choice of orbitals often changes a share by 10 to 60% of itself, and typically moves a centre by 0.1 eV, or by 0.3 for an early metal's d and 0.7 for a metal's p."}, "notes": ["Our DFT code projects the states on free atoms' orbitals, made orthogonal by Löwdin's method, and our own script averages over energy, so counts and shares are approximate.", "A shell's centre is the mean energy of the middle 80% of its filled states, over all its element's atoms, and its marks are the means around their 10% and 90% points. Its count includes its share of the bonds, so a formally empty shell has one too.", "Energies are from the Fermi level, and states are counted down to −12 eV, or −17 for Sc 3d, Ge 4s and Ge 4p. A shell may have gaps between its marks, so its centre is a mean and needn't be a level. Weight in a distant band can pull a mark far out, and the centre too.", "Densities of states are of both spins, and are converged to about 5%, except beside narrow peaks and in dips. Those at the Fermi level are averaged over about 0.1 eV, so beside a steep edge they take in its tail.", "The rest of the states lies in shells that aren't named, such as most elements' outer s, or in no orbital, as between the atoms. Most metals' empty p shells aren't projected on, so their neighbours' counts and shares take in part of that weight.", "The empty d shell of Ca is projected on for the shares, and not for the counts.", "The d shells of Ca and Sc are wide enough to take in part of the neighbours' states, so their weight in the filled states and at the Fermi level can be too high.", "These states are calculated without spin–orbit coupling, which would split Pt 5d."], "structure": {"cell": {"a": 4.062, "c": 28.748}, "sites": [["Ca", "4e", 0, 0, 0.1634], ["Sc", "2a", 0, 0, 0], ["Pt", "2b", 0, 0, 0.5], ["Pt", "4e", 0, 0, 0.2964], ["Pt", "4f", 0, 0.5, 0.0692], ["Pt", "4f", 0, 0.5, 0.5693], ["Ge", "2c", 0, 0.5, 0.25], ["Ge", "4e", 0, 0, 0.3811]], "relaxed_in": "r²SCAN", "starting_structure": "a guess, made by putting other elements into another crystal's structure, and relaxing or resizing it with learned potentials"}, "values": {"filled_shells": {"Sc 3d": {"electrons_per_atom": 1.8, "centre_eV": -3.13, "lower_mark_eV": -5.8, "upper_mark_eV": -0.7}, "Pt 5d": {"electrons_per_atom": 9.1, "centre_eV": -3.58, "lower_mark_eV": -5.6, "upper_mark_eV": -1.7}, "Ge 4s": {"electrons_per_atom": 1.5, "centre_eV": -9.42, "lower_mark_eV": -10.9, "upper_mark_eV": -2.9}, "Ge 4p": {"electrons_per_atom": 3.1, "centre_eV": -3.88, "lower_mark_eV": -6.3, "upper_mark_eV": -0.7}}, "states_at_the_fermi_level_per_eV_per_atom": 0.29, "mean_states_per_eV_per_atom_in_ranges_from_the_fermi_level": {"−1.5 to 0 eV": 0.44, "−0.3 to 0 eV": 0.26, "0 to 0.3 eV": 0.28, "0 to 1.5 eV": 0.36}, "shares_at_the_fermi_level_percent": {"Ge 4p": 34, "Pt 5d": 32, "Ca 3d": 10, "Sc 3d": 5, "Ge 4s": 4, "the rest": 15}, "states_at_the_fermi_level_per_eV_per_atom_of_its_element": {"Ca 3d": 0.18, "Sc 3d": 0.2, "Pt 5d": 0.17, "Ge 4s": 0.049, "Ge 4p": 0.43}}, "ground_state": {"method": "r²SCAN", "program": "our DFT code", "energy_above_hull_meV_per_atom": 0, "magnetic_order": "none"}, "notes_on_the_results": {"notes": ["Within 1.5 eV of the Fermi level the density of states, per eV and atom and averaged over about 0.1 eV, is highest (0.59) at the lower end of that range. Within 1.5 eV of the Fermi level it is lowest (0.26) at −0.15 eV."]}, "run_times": {"this_property": ["Our DFT code, r²SCAN single point with density of states, 2 runs (13 atoms, 9×9×9 k-mesh, 16×16×16 k-mesh for the density of states): 1.9 to 2.0 min each on 16 vCPUs (AMD EPYC).", "Of these, the runs added for the analysis of the shells (methods run: r²SCAN) used 31 vCPU-minutes.", "Of these, the runs added for the analysis of the Fermi level (methods run: r²SCAN) used 30 vCPU-minutes.", "A calculation may also rest on runs that weren't added for it."]}}